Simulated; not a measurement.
{"property": "how strain changes a point defect's energies", "host": "4H-SiC", "formula": "SiC", "defect": "an interstitial N", "symbol": "N_i", "method": "Plane-wave PAW DFT, in a supercell of 400 sites with one k-point at Γ, Gaussian smearing of 0.01 eV and no symmetry, at 0 K and without vibrations, dispersion or spin–orbit coupling. Each charge starts from its own lowest site, structure and spin, which a search of many sites, rebonded shapes and random moves had found in r²SCAN and HSE06, without strain and with an older build. HSE06 relaxed the atoms to 0.005 eV/Å without strain, and to 0.01 at each strain of the series. DD-r²SCAN and r²SCAN each moved the atoms again, without strain. Each method has its own lattice and elastic constants, and its cutoff's middle is 510 eV in HSE06, 570 eV in DD-r²SCAN and 570 eV in r²SCAN. DD-r²SCAN is a dielectric-dependent global hybrid on r²SCAN, whose 15.1% of exact exchange is the inverse of r²SCAN's optical permittivity. G₀W₀ gives only the slope of the host's gap, on r²SCAN's orbitals and lattice and among 6×6×2 k-points. Each relaxed cell was searched for lower electronic states, with an open shell's net spin held. A strained one starts from the unstrained structure and magnetic order, so another form may come lower under strain. Dipoles come from the stress less the perfect supercell's, averaged over the defect's own symmetry. Charged formation energies have Kumagai and Oba's correction, with r²SCAN's static permittivity and its slope in the strain. Their dipoles take the band edge's own slope, in place of the program's estimated offset.", "known_error": "Against measurements, and as a share of their mean size, HSE06 missed the volumes of 12 dopants in Si, Ge, GaAs and diamond by 20% on average, the pressure shifts of 16 levels in Si, Ge, GaAs and InP by 19%, and the traceless dipoles of 6 defects in Si and diamond by 26%, with every clear sign right. Most of those levels' shifts are largely the band's own. No other host was checked, and so no oxide or nitride.", "definitions": "Strain and stress are positive in tension. The conventional cell's a lies along x and its b in the plane of x and y, and tensors are listed as xx, yy, zz, yz, xz and xy. The elastic dipole is minus the formation energy's slope in the strain, with the atoms' chemical potentials fixed. The relaxation volume is that energy's slope in the pressure, where 1 Å³ is 6.24 meV/GPa. It's the crystal's change of volume at a fixed number of sites. An atom's listed neighbours are only its nearest, and may leave out bonds that are over about a tenth longer. A charged defect's values depend on where its electrons go, and have the Fermi level tied to the valence band's top unless they name the conduction band. Where a strain splits either edge, dipoles and slopes take its mean, while the series takes the highest valence state and the lowest conduction one. Under biaxial strain the crystal is a film on the named plane with a free face, and under uniaxial stress a bar along the named direction with free sides, both by linear elasticity. Slopes are for the printed orientation under each equivalent plane or direction. The series takes at each sign the one that lowers the energy most, as if the defect could turn. Each charge is oriented and turned by itself, so the difference of two charges' printed slopes needn't be a level's. The values hold only for the printed form and its copies under the host's symmetry. Any form on an unlike site or along an unlike bond (basal instead of along c, or the reverse) wasn't strained, though it can lie close in energy and have slopes of the other sign.", "notes": ["By the search it can also take the charge +2, at which it wasn't strained."], "host_crystal": {"space_group": "P6_3mc", "a_b_c_Å": {"HSE06": [3.073, 3.073, 10.056], "DD-r²SCAN": [3.069, 3.069, 10.048], "r²SCAN": [3.078, 3.078, 10.077]}, "volume_per_atom_Å3": {"HSE06": 10.28, "DD-r²SCAN": 10.25, "r²SCAN": 10.33}, "bulk_modulus_GPa": {"HSE06": 232, "DD-r²SCAN": 235, "r²SCAN": 227}, "elastic_constants_in_HSE06_GPa": {"C11": 528, "C12": 115, "C13": 57, "C33": 577, "C44": 171, "C66": 207}, "band_gap_eV": {"HSE06": 3.15, "DD-r²SCAN": 3.51, "r²SCAN": 2.61}, "gap_under_pressure_meV_per_GPa": {"HSE06": 2.3, "DD-r²SCAN": 3.0, "r²SCAN": 2.3, "G₀W₀": 4.4}, "dipole_to_add_per_unit_charge_for_the_conduction_band_in_HSE06_eV": [-2.6, -2.6, 6.8, 0.0, 0.0, 0.0]}, "states": [{"charge": 1, "net_spin_μB": 0, "structure_in_HSE06": {"point_group_within_0.1_Å": "m", "in_words": "One N has 1 C at 1.31 Å and 2 Si at 1.74 to 1.77 Å, and lies 0.70 Å from a site of C, which in the perfect crystal has 4 neighbours at a mean 1.88 Å. One C has 1 N at 1.31 Å and 2 Si at 1.84 Å, and lies 0.62 Å from a site of C, which in the perfect crystal has 4 neighbours at a mean 1.88 Å.", "nearest_atoms_Å": ["C 0.00 -0.53 0.39", "N 0.00 0.53 -0.39", "Si 0.00 0.10 -2.08", "Si 0.00 1.99 0.60", "Si 1.70 -1.09 0.79", "Si -1.70 -1.10 0.79"]}, "Bader_charges_and_volumes_in_HSE06": "N -1.98 e and 11.7 Å³; C -0.59 e and 10.1 Å³; the perfect host's C -2.87 e and 16.3 Å³; the perfect host's Si +2.87 e and 4.3 Å³", "elastic_dipole_eV": {"HSE06": [9.7, 24.5, 10.8, -7.2, 0.0, 0.0], "DD-r²SCAN": [9.8, 24.9, 11.0, -7.5, 0.0, 0.0], "r²SCAN": [9.7, 24.8, 10.5, -7.2, 0.0, 0.0]}, "relaxation_volume_Å3": {"HSE06": 10.3, "DD-r²SCAN": 10.3, "r²SCAN": 10.6}, "relaxation_volume_with_the_Fermi_level_at_the_conduction_band_Å3": {"HSE06": 10.7, "DD-r²SCAN": 10.8, "r²SCAN": 10.9}, "slopes_of_the_formation_energy": {"meV_per_%_of_biaxial_strain": {"(0 0 1)": {"HSE06": -321, "DD-r²SCAN": -327, "r²SCAN": -327}}, "meV_per_%_of_strain_under_uniaxial_stress": {"[1 0 0]": {"HSE06": -38, "DD-r²SCAN": -39, "r²SCAN": -40}, "[1 1 0], [0 1 0]": {"HSE06": -171, "DD-r²SCAN": -176, "r²SCAN": -176}}}}, {"charge": 0, "net_spin_μB": 1, "structure_in_HSE06": {"point_group_within_0.04_Å": "m", "in_words": "One N has 1 C at 1.37 Å and 2 Si at 1.69 to 1.71 Å, and lies 0.77 Å from a site of C, which in the perfect crystal has 4 neighbours at a mean 1.88 Å. One C has 1 N at 1.37 Å and 2 Si at 1.79 Å, and lies 0.61 Å from a site of C, which in the perfect crystal has 4 neighbours at a mean 1.88 Å. The largest moments, in μB, are 0.49 on C and 0.10 on N.", "nearest_atoms_Å": ["C 0.00 -0.56 0.39", "N 0.00 0.56 -0.39", "Si 0.00 0.10 -2.01", "Si 0.00 1.95 0.62", "Si -1.65 -1.11 0.81", "Si 1.65 -1.11 0.81"]}, "Bader_charges_and_volumes_in_HSE06": "N -2.03 e and 11.5 Å³; C -1.08 e and 11.2 Å³", "elastic_dipole_eV": {"HSE06": [8.6, 27.0, 13.2, -9.2, 0.0, 0.0], "DD-r²SCAN": [8.8, 27.5, 13.6, -9.5, 0.0, 0.0], "r²SCAN": [8.5, 27.1, 13.2, -9.3, 0.0, 0.0]}, "relaxation_volume_Å3": {"HSE06": 11.2, "DD-r²SCAN": 11.3, "r²SCAN": 11.5}, "slopes_of_the_formation_energy": {"meV_per_%_of_biaxial_strain": {"(0 0 1)": {"HSE06": -330, "DD-r²SCAN": -338, "r²SCAN": -332}}, "meV_per_%_of_strain_under_uniaxial_stress": {"[1 0 0]": {"HSE06": -20, "DD-r²SCAN": -22, "r²SCAN": -21}, "[1 1 0], [0 1 0]": {"HSE06": -186, "DD-r²SCAN": -191, "r²SCAN": -189}}}}, {"charge": -1, "net_spin_μB": 0, "structure_in_HSE06": {"point_group_within_0.1_Å": "m", "in_words": "One N lies between the sites, with 1 C at 1.42 Å, 1 Si at 1.63 Å and 1 Si at 1.91 Å. The host's other largest moves are C by 0.45 Å, Si by 0.43 Å, Si by 0.38 Å and C by 0.32 Å.", "nearest_atoms_Å": ["N 0.00 0.00 0.00", "C 0.84 -0.49 -1.04", "Si -1.41 0.81 -0.11", "Si 0.36 -0.21 1.86", "C -1.31 0.75 1.76"]}, "Bader_charges_and_volumes_in_HSE06": "N -1.93 e and 11.0 Å³", "elastic_dipole_eV": {"HSE06": [25.3, 12.6, 8.0, 3.8, -6.6, -11.0], "DD-r²SCAN": [25.9, 12.9, 8.3, 4.0, -6.8, -11.3], "r²SCAN": [25.4, 12.5, 8.1, 3.9, -6.7, -11.2]}, "relaxation_volume_Å3": {"HSE06": 10.5, "DD-r²SCAN": 10.7, "r²SCAN": 10.8}, "relaxation_volume_with_the_Fermi_level_at_the_conduction_band_Å3": {"HSE06": 10.2, "DD-r²SCAN": 10.2, "r²SCAN": 10.4}, "slopes_of_the_formation_energy": {"meV_per_%_of_biaxial_strain": {"(0 0 1)": {"HSE06": -364, "DD-r²SCAN": -373, "r²SCAN": -365}}, "meV_per_%_of_strain_under_uniaxial_stress": {"[1 0 0], [0 1 0]": {"HSE06": -221, "DD-r²SCAN": -227, "r²SCAN": -223}, "[1 1 0]": {"HSE06": 10, "DD-r²SCAN": 8, "r²SCAN": 9}}}}], "levels": [{"transition": "(+1/0)", "above_the_valence_band_eV": {"HSE06": 0.89, "DD-r²SCAN": 0.93, "r²SCAN": 0.49}, "growth_of_its_distance_from_the_valence_band_meV_per_GPa": {"HSE06": 6, "DD-r²SCAN": 6, "r²SCAN": 6}, "growth_of_its_distance_from_the_conduction_band_meV_per_GPa": {"HSE06": -3, "DD-r²SCAN": -3, "r²SCAN": -3}}, {"transition": "(0/-1)", "above_the_valence_band_eV": {"HSE06": 2.0, "DD-r²SCAN": 2.26, "r²SCAN": 1.68}, "growth_of_its_distance_from_the_valence_band_meV_per_GPa": {"HSE06": -4, "DD-r²SCAN": -4, "r²SCAN": -4}, "growth_of_its_distance_from_the_conduction_band_meV_per_GPa": {"HSE06": 7, "DD-r²SCAN": 7, "r²SCAN": 6}}], "agreement_of_the_methods": "Each of the defect's volumes and slopes has 3 methods. Of the 17 that aren't close to zero, they agree on every sign, and their range is a median 3% of the largest size. They agree on the order of the charges' volumes.", "series_in_HSE06": {"hydrostatic_pressure": {"volume_change_%": [-1.5, 0.0, 1.5], "pressure_GPa": [3.6, 0.0, -3.38], "band_gap_eV": [3.153, 3.146, 3.138], "charge_+1": {"change_in_formation_energy_meV": [229, 0, -221], "the_same_at_the_conduction_band_meV": [236, 0, -229], "mean_distance_from_N_to_its_1_nearest_C_Å": [1.31, 1.312, 1.314]}, "charge_0": {"change_in_formation_energy_meV": [248, 0, -240], "mean_distance_from_N_to_its_1_nearest_C_Å": [1.367, 1.37, 1.373]}, "charge_-1": {"change_in_formation_energy_meV": [231, 0, -227], "mean_distance_from_N_to_its_1_nearest_C_Å": [1.416, 1.419, 1.421]}, "(+1/0)_above_the_valence_band_eV": [0.912, 0.893, 0.873], "(0/-1)_above_the_valence_band_eV": [1.985, 2.002, 2.015]}, "biaxial_strain_on_(0 0 1)": {"strain_%": [-2.0, -1.0, 0.0, 1.0, 2.0], "stress_GPa": [-13.7, -6.58, 0.0, 6.06, 11.62], "volume_change_per_unit_strain": 1.8, "band_gap_eV": [2.986, 3.073, 3.146, 3.145, 3.042], "rise_of_the_valence_top_beyond_its_mean_slope_meV": [13, 3, 0, 64, 161], "charge_+1": {"change_in_formation_energy_meV": [628, 318, 0, -263, -500], "the_same_at_the_conduction_band_meV": [468, 245, 0, -264, -604], "mean_distance_from_N_to_its_1_nearest_C_Å": [1.306, 1.309, 1.312, 1.314, 1.316]}, "charge_0": {"change_in_formation_energy_meV": [640, 328, 0, -330, -657], "mean_distance_from_N_to_its_1_nearest_C_Å": [1.364, 1.367, 1.37, 1.373, 1.376]}, "charge_-1": {"change_in_formation_energy_meV": [691, 360, 0, -426, -882], "mean_distance_from_N_to_its_1_nearest_C_Å": [1.433, 1.42, 1.419, 1.418, 1.418]}, "(+1/0)_above_the_valence_band_eV": [0.905, 0.902, 0.893, 0.825, 0.736], "(0/-1)_above_the_valence_band_eV": [2.053, 2.034, 2.002, 1.906, 1.777]}, "uniaxial_stress_along_[1 0 0]_unless_another_is_named": {"strain_%": [-1.0, 0.0, 1.0], "stress_GPa": [-5.12, 0.0, 4.87], "volume_change_per_unit_strain": 0.71, "band_gap_eV": [3.04, 3.146, 3.069], "rise_of_the_valence_top_beyond_its_mean_slope_meV": [55, 0, 50], "charge_+1": {"direction": ["[1 0 0]", null, "[1 1 0]"], "change_in_formation_energy_meV": [92, 0, -155], "the_same_at_the_conduction_band_meV": [-14, 0, -232], "mean_distance_from_N_to_its_1_nearest_C_Å": [1.311, 1.312, 1.311]}, "charge_0": {"direction": ["[1 0 0]", null, "[1 1 0]"], "change_in_formation_energy_meV": [19, 0, -188], "mean_distance_from_N_to_its_1_nearest_C_Å": [1.368, 1.37, 1.371]}, "charge_-1": {"direction": ["[1 1 0]", null, "[1 0 0]"], "change_in_formation_energy_meV": [-66, 0, -272], "mean_distance_from_N_to_its_1_nearest_C_Å": [1.419, 1.419, 1.418]}, "(+1/0)_above_the_valence_band_eV": [0.82, 0.893, 0.859], "(0/-1)_above_the_valence_band_eV": [1.916, 2.002, 1.918]}}, "run_times": ["HSE06 relaxation and search for lower states of the perfect supercell, in the DFT code (400 atoms): 40 s on one H200.", "HSE06 relaxation and search for lower states, in the DFT code, 2 runs (401 atoms): 59 to 76 s each on one H200.", "HSE06 relaxations and searches for lower states under strain of the perfect supercell, in the DFT code, 2 runs (400 atoms): 72 to 78 s each on one H200.", "HSE06 relaxations and searches for lower states under strain of the perfect supercell, in the DFT code, 2 runs (400 atoms): 73 to 140 s each on one H100.", "HSE06 relaxations and searches for lower states under strain, in the DFT code (401 atoms): 391 s on one H100.", "HSE06 relaxations and searches for lower states under strain, in the DFT code, 2 runs (401 atoms): 244 to 284 s each on one H200.", "HSE06 relaxation and search for lower states, in the DFT code (401 atoms): 47 s on one H100.", "DD-r²SCAN relaxation and search for lower states of the perfect supercell, in the DFT code (400 atoms): 55 s on one H200.", "DD-r²SCAN relaxation and search for lower states, in the DFT code, 3 runs (401 atoms): 50 to 254 s each on one H200.", "r²SCAN relaxation and search for lower states of the perfect supercell, in the DFT code (400 atoms): 135 s on 16 vCPUs (AMD EPYC).", "r²SCAN relaxation and search for lower states, in the DFT code, 3 runs (401 atoms): 200 to 451 s each on 16 vCPUs (AMD EPYC)."]}